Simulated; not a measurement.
{"series": "the Ta 4f line of Ta that is bonded to five N, two Ta and one O at an interface, from that of the TaN electrode there, by the stack", "what_changes": "the stack, and the atom's own place and strain", "about": "These values are gathered from the members' own records, and the series may have further members that aren't given here. A pair of members is compared in the methods that have both. The methods disagree on it if two put it in opposite orders, each by more than any stated margin, and it's otherwise too close to tell if one is within that margin. Signs are counted likewise. A percentage is null where the mean size is within the margin. Agreement between methods doesn't show that they're right.", "quantities": [{"quantity": "its shift, in eV", "methods_and_checks": ["XPS binding energies by ΔSCF in VASP 6.6.1, with plane waves to 420 eV and PAW potentials, in the meta-GGA r²SCAN, the meta-GGA LAK and the GGA PBEsol, each self-consistent. A binding energy is the total energy with one core electron taken from one atom, less the ground state's, with the atoms held. The valence electrons relax about the hole. The hole is spherical and has no spin, and the other core electrons are frozen, so there are no multiplets, spin–orbit splittings, satellites or widths. The structures were relaxed beforehand in our DFT code's r²SCAN. The runs have the one k-point (¼, ¼, 0), 0.2 eV of Gaussian smearing and no spin. The electron goes to the Fermi level, so the cell stays neutral. The hole's periodic images are removed by this study's own model of a Gaussian charge between grounded plates, with the oxide's calculated optical permittivity. The metal's electrons screen the hole, partly on its own atom, whose gain is counted in the bands within about 1 eV of the Fermi level. Holes are made only in the metal and within about 5.5 Å of it, since in so small a cell a further one and its images can pull the oxide's conduction band down to the Fermi level. Each binding energy is calculated as a difference from the same line in a gas. A shift uses no measured value. Against measurements, this study's HSE06 values (r²SCAN's at metals) were off on average by 0.32 eV (28.4%) in 55 shifts of atoms at interfaces or defects (with the right sign in 50 of the 51 of 0.3 eV or more), 0.33 eV (12.1%) in 16 shifts between layers (with the right sign in 16 of the 16 of 0.3 eV or more) and 0.42 eV (42% of a typical shift of 1 eV) in 38 lines counted from another element's or from a metal's Fermi level. Our marks are 25% with nine right signs in ten for each of the first two groups, and 0.5 eV for the third. By those, the first misses. Without GeO₂'s values, whose miss led us to change Ge's PAW file, the first group was 0.29 eV (26.6%) off, and the first misses. 49 more measured values have no calculated one. A measured peak's assignment to a bonding is itself often inferred, and some were measured on another shell, as Ga's and Ge's 3d. As a test of the frozen core, HSE06's shifts between gas molecules were set against all-electron ΔSCF in PySCF: Ta 4f was, in one shift, 0.02 eV (1%) too small. Each value is one atom's, in one small model, and atoms of one bonding differ by a few tenths of an eV in a glass. The core is frozen but for the hole."], "members": [{"member": "Ta14 in a stack of monoclinic HfO₂(001) between TaN(001) electrodes, in the electrode's outer plane at interface 2", "note": "The electrode has drawn O outwards, so that the oxide's outer layers are rebuilt and have O vacancies of their own. ", "r²SCAN": 0.28, "LAK": 0.26, "PBEsol": 0.28}, {"member": "Ta15 in a stack of amorphous HfO₂ between TaN(001) electrodes, in the electrode's outer plane at interface 2", "r²SCAN": -0.13, "LAK": -0.16, "PBEsol": -0.09}], "agreement": {"margin": 0.1, "all methods": {"on_each_member's_sign": {"agree": 1, "disagree": 0, "too_close_to_tell": 1}, "on_each_pair's_order": {"agree": 1, "disagree": 0}}, "LAK against r²SCAN": {"on_each_member's_sign": {"agree": 2, "disagree": 0}, "on_each_pair's_order": {"agree": 1, "disagree": 0}, "mean_difference": -0.025, "mean_absolute_difference_as_percent_of_the_mean_size": 12.2, "mean_absolute_difference_in_changes_between_members_as_percent_of_their_mean_size": 2.4}, "PBEsol against r²SCAN": {"on_each_member's_sign": {"agree": 1, "disagree": 0, "too_close_to_tell": 1}, "on_each_pair's_order": {"agree": 1, "disagree": 0}, "mean_difference": 0.02, "mean_absolute_difference_as_percent_of_the_mean_size": 9.8, "mean_absolute_difference_in_changes_between_members_as_percent_of_their_mean_size": 9.8}}}]}